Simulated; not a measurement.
{"material": "P2₁/c Ag₂SiS₃(001) on Pm-3m BaZrO₃(100)", "family": "junctions of semiconductors and insulators", "design": {"substrate": "BaZrO3", "film": "Ag2SiS3", "fit": 1}, "method": "One abrupt interface between two stoichiometric slabs in vacuum, at 0 K, with the film strained to the substrate. Indices are on the axes of each space group's standard setting. Each crystal was relaxed beforehand in r²SCAN+rVV10 in VASP. The learned potential PET-MAD ranked its faces and endings, and with D3 chose the arrangement, and but for magnetic metals and some other magnets set the film's thinning and inner displacements and each slab's far face, which DFT holds as they are. r²SCAN+rVV10 in our DFT code (PAW, 480 eV, dipole correction) relaxed up to 6 Å on each side of the interface, and the same atoms of each slab alone, for up to three pairs of endings. The values are those of the pair with the highest work of separation less the cost of its two cuts, which is the potential's less what the bare slabs gain in DFT. Band edges are those of the unstrained bulk crystals in HSE06, plus any spin–orbit shift from r²SCAN in VASP, lined up by the atoms' potentials in each slab's middle, and followed to the interface along any field there.", "check_against_measurements": {"summary": "The valence offsets were compared with published measurements on 103 pairs, whatever face was measured, and the conduction offsets on 40, many of them derived from measured gaps. They were 0.91 and 0.93 eV off (root mean square). Half of the valence offsets were within 0.38 eV, but 19 missed by over 1 eV, and the worst by 3.9 eV. Sorted afterwards, those with a face that is said to be made neutral by a partly filled plane, or with a warning of a field, did no better than predicting no change, and those with a gap of over 6 eV were about 1.2 eV off. The work and the dipole are unchecked. About a fifth of the library was added after this comparison: most of its magnets, ordered alloys and semimetals, every crystal of over 24 atoms, and those with Pr, Nd or a noble gas.", "properties": {"valence offset": {"bar": "missed, with a mean error in a change of 0.92 eV, against a bar of 0.35 and 1.76 for predicting no change", "least_change_taken_as_resolved": "0.95 eV"}, "conduction offset": {"bar": "missed, with a mean error in a change of 0.70 eV, against a bar of 0.35 and 1.42 for predicting no change", "least_change_taken_as_resolved": "0.95 eV"}}}, "warnings": ["Nothing tests how far the two crystals would react in time, or whether this interface could be grown. Other faces, endings or oxygen contents can give very different values."], "caution": "Some of these results are doubtful; see the notes after them.", "substrate": {"formula": "BaZrO3", "space_group": "Pm-3m", "lattice_lengths_A": [4.195, 4.195, 4.195], "face": "(100)", "cells_in_the_ending": 1, "outer_planes_before_relaxing": "ZrO₂, BaO at 2.1 Å", "on_the_relaxed_bare_face": "each element's outermost atom lies at a depth of 0.0 Å for O, 0.0 Å for Zr and 1.9 Å for Ba", "hse06_gap_eV": 4.68, "r2scan_rvv10_gap_without_spin_orbit_coupling_eV": 3.74, "spin_orbit_coupling_included": true, "bare_ionisation_energy_eV": 6.44, "bare_electron_affinity_eV": 1.77}, "film": {"formula": "Ag2SiS3", "space_group": "P2_1/c", "lattice_lengths_A": [6.587, 6.612, 13.043], "face": "(001)", "cells_in_the_ending": 1, "outer_planes_before_relaxing": "Ag, S₂ at 1.2 Å, Ag at 1.7 Å, Si₂S at 2.8 Å (the cut goes through a plane of Ag₂, and leaves it partly filled, with Ag)", "on_the_relaxed_bare_face": "each element's outermost atom lies at a depth of 0.0 Å for Ag, 0.1 Å for S and 1.9 Å for Si", "note": "The lattice lengths are the unstrained crystal's, and the bare levels the strained film's.", "hse06_gap_eV": 2.51, "r2scan_rvv10_gap_without_spin_orbit_coupling_eV": 1.82, "spin_orbit_coupling_included": true, "bare_ionisation_energy_eV": 6.14, "bare_electron_affinity_eV": 3.63}, "fit": "2 cells of Ag₂SiS₃(001) on 5 of BaZrO₃(100), with [1-10] along [012], in 88.0 Å² and 221 atoms; the film is strained by +0.7% and +0.3% in the plane and −0.6% along its normal", "values": {"valence_offset_eV": 1.7, "conduction_offset_eV": -0.47, "work_of_separation_J_per_m2": 0.69, "shortest_distance_across_A": 2.46, "interface_dipole_eV": 1.39, "alignment": "straddling (type I), with the lower conduction edge in Ag₂SiS₃ and the higher valence edge in Ag₂SiS₃"}, "standard_errors": {"work_of_separation_J_per_m2": 0.03, "valence_offset_eV": 0.69, "conduction_offset_eV": 0.69, "interface_dipole_eV": 0.12, "shortest_distance_across_A": 0.18}, "definitions": {"valence_offset_eV": "The film's valence edge less the substrate's.", "conduction_offset_eV": "The film's conduction edge less the substrate's.", "work_of_separation_J_per_m2": "The energy to part the interface into two relaxed slabs, with the film still strained.", "shortest_distance_across_A": "The shortest distance between an atom of the substrate and one of the film.", "interface_dipole_eV": "How far joining raises the film's levels against the substrate's, from where a common vacuum level puts them.", "standard_errors": "Rough allowances for tied endings, a field in a slab, charge in r²SCAN's bands or a semimetal's gap on the k-mesh. They aren't statistical, and leave out the method's own error."}, "search": ["the learned potential PET-MAD, with D3's dispersion, relaxed 64 placings of 4 pairs of endings, and has a work of separation of 0.69 J/m² for this one", "BaZrO₃ ends, before relaxing and in one cell of its face, in ZrO₂, BaO at 2.1 Å", "Ag₂SiS₃ ends, before relaxing and in one cell of its face, in Ag, S₂ at 1.2 Å, Ag at 1.7 Å, Si₂S at 2.8 Å (the cut goes through a plane of Ag₂, and leaves it partly filled, with Ag)"], "other_endings": ["in the same DFT with BaZrO₃ ending in BaO, ZrO₂ at 2.1 Å, which ranks 0.06 J/m² behind: valence offset +0.31 eV, conduction offset −1.86 eV, dipole +1.59 eV and work of separation 0.63 J/m², with a bare ionisation energy of 4.86 eV for BaZrO₃ and Ag–O nearest across (its joined cell's furthest atom, of Ag, moved 2.45 Å; less sure, for a rearranged joined cell)", "in the same DFT with BaZrO₃ ending in BaO, ZrO₂ at 2.1 Å and Ag₂SiS₃ ending in Ag, S₂ at 1.1 Å, Ag at 1.6 Å, Si₂S at 2.8 Å (the cut goes through a plane of Ag₂, and leaves it partly filled, with Ag), which ranks 0.07 J/m² behind: valence offset +0.35 eV, conduction offset −1.83 eV, dipole +1.63 eV and work of separation 0.63 J/m², with a bare ionisation energy of 4.86 eV for BaZrO₃, a bare ionisation energy of 6.15 eV for Ag₂SiS₃ and Ag–O nearest across (its joined cell's furthest atom, of Ag, moved 2.37 Å; less sure, for a rearranged joined cell)", "another pair of endings ties with the first, in this ranking or in the potential's alone, so its values could have come first"], "bonding": "shortest distance across 2.46 Å (Ag–O, the film's atom first); contacts within 1.17 times their covalent radii and 0.7 Å of both atoms' shortest: Ag–O 2.3 per nm² at 2.46 Å, S–Zr 4.5 per nm² at 2.78–2.83 Å, Ag–Zr 1.1 per nm² at 3.11 Å", "structure": {"cell_A": [[4.195, 8.389, 0.0], [-8.389, 4.195, 0.0], [0.0, 0.0, 56.0]], "symbols": "Ba O Zr O O Ba O Zr O O Ba O Zr O O Ba O Zr O O Ba O Zr O O Ba O Zr O O Ba O Zr O O Ba O Zr O O Ba O Zr O O Ba O Zr O O Ba O Zr O O Ba O Zr O O Ba O Zr O O Ba O Zr O O Ba O Zr O O Ba O Zr O O Ba O Zr O O Ba O Zr O O Ba O Zr O O Ba O Zr O O Ba O Zr O O Ba O Zr O O Ba O Zr O O Ba O Zr O O Ba O Zr O O Ag S S Ag S Si Si S Ag S S Ag Ag S S Ag S Si Si S Ag S S Ag Ag S S Ag S Si Si S Ag S S Ag Ag S S Ag S Si Si S Ag S S Ag Ag S S Ag S Si Si S Ag S S Ag Ag S S Ag S Si Si S Ag S S Ag Ag S S Ag S Si Si S Ag S S Ag Ag S S Ag S Si Si S Ag S S Ag", "substrate_atoms": 125, "positions_from_the_learned_potential_A": [[-4.19, 4.2, 7.09], [-2.11, 6.29, 6.94], [-2.1, 6.29, 8.98], [-4.2, 6.29, 9.0], [-2.1, 4.19, 9.0], [-4.19, 4.19, 11.15], [-2.1, 6.29, 11.13], [-2.1, 6.29, 13.22], [-4.19, 6.29, 13.22], [-2.1, 4.19, 13.22], [-4.19, 4.19, 15.32], [-2.1, 6.29, 15.32], [-2.1, 6.29, 17.41], [-4.19, 6.29, 17.41], [-2.1, 4.19, 17.41], [-4.19, 4.19, 19.51], [-2.1, 6.29, 19.51], [-2.1, 6.29, 21.6], [-4.19, 6.3, 21.6], [-2.1, 4.2, 21.6], [-4.2, 4.2, 23.73], [-2.04, 6.3, 23.71], [-2.17, 6.28, 25.74], [-4.23, 6.37, 25.63], [-2.08, 4.18, 25.56], [-4.19, 8.39, 7.09], [-2.11, 10.48, 6.94], [-2.1, 10.49, 8.98], [-4.2, 10.48, 9.0], [-2.1, 8.39, 9.0], [-4.19, 8.39, 11.15], [-2.1, 10.49, 11.13], [-2.1, 10.49, 13.22], [-4.19, 10.49, 13.22], [-2.1, 8.39, 13.22], [-4.19, 8.39, 15.32], [-2.1, 10.49, 15.32], [-2.1, 10.49, 17.41], [-4.19, 10.49, 17.41], [-2.1, 8.39, 17.41], [-4.19, 8.39, 19.51], [-2.1, 10.49, 19.51], [-2.1, 10.49, 21.6], [-4.2, 10.48, 21.6], [-2.09, 8.39, 21.6], [-4.2, 8.4, 23.7], [-2.11, 10.55, 23.73], [-2.04, 10.48, 25.76], [-4.16, 10.45, 25.69], [-2.14, 8.37, 25.7], [-8.38, 4.2, 7.09], [-6.3, 6.29, 6.94], [-6.29, 6.29, 8.98], [-0.0, 2.09, 9.0], [-6.29, 4.19, 9.0], [-4.19, 12.58, 11.15], [-6.29, 6.29, 11.13], [-6.29, 6.29, 13.22], [-0.0, 2.1, 13.22], [-6.29, 4.19, 13.22], [0.0, 0.0, 15.32], [-6.29, 6.29, 15.32], [-6.29, 6.29, 17.41], [-0.0, 2.1, 17.41], [-6.29, 4.19, 17.41], [0.0, 0.0, 19.51], [-6.29, 6.29, 19.51], [-6.3, 6.29, 21.6], [0.0, 2.1, 21.58], [-6.29, 4.19, 21.57], [-8.38, 4.2, 23.73], [-6.31, 6.21, 23.71], [-6.35, 6.3, 25.75], [-0.01, 2.09, 25.58], [-6.23, 4.21, 25.9], [0.01, 4.2, 7.09], [2.09, 6.29, 6.94], [2.1, 6.29, 8.98], [-0.0, 6.29, 9.0], [2.1, 4.19, 9.0], [0.0, 4.19, 11.15], [2.1, 6.29, 11.13], [2.1, 6.29, 13.22], [0.0, 6.29, 13.22], [2.1, 4.19, 13.22], [-0.0, 4.19, 15.32], [2.1, 6.29, 15.32], [2.1, 6.29, 17.41], [0.0, 6.29, 17.41], [2.1, 4.19, 17.41], [-0.0, 4.19, 19.51], [2.1, 6.29, 19.51], [2.09, 6.3, 21.6], [0.0, 6.29, 21.57], [-6.29, 8.39, 21.61], [0.01, 4.21, 23.73], [2.05, 6.34, 23.71], [2.16, 6.32, 25.75], [-0.01, 6.27, 25.9], [-6.24, 8.42, 25.6], [0.01, 8.39, 7.09], [-2.11, 2.09, 6.94], [-2.1, 2.1, 8.98], [-0.0, 10.48, 9.0], [2.1, 8.39, 9.0], [0.0, 8.39, 11.15], [-2.1, 2.1, 11.13], [-2.1, 2.1, 13.22], [0.0, 10.49, 13.22], [2.1, 8.39, 13.22], [-0.0, 8.39, 15.32], [-2.1, 2.1, 15.32], [-2.1, 2.1, 17.41], [0.0, 10.49, 17.41], [2.1, 8.39, 17.41], [-0.0, 8.39, 19.51], [-2.1, 2.1, 19.51], [-2.1, 2.1, 21.58], [-0.0, 10.48, 21.6], [2.11, 8.39, 21.57], [-0.0, 8.38, 23.73], [-2.07, 2.06, 23.67], [-2.09, 2.1, 25.66], [-4.17, 2.1, 25.54], [2.07, 8.4, 25.64], [-4.13, 10.37, 49.06], [-7.33, 4.14, 49.0], [-4.97, 8.12, 48.86], [-2.58, 7.99, 48.07], [-4.37, 4.59, 47.28], [-6.38, 3.77, 47.16], [-5.88, 8.79, 47.09], [0.51, 3.79, 46.87], [-3.51, 6.38, 45.71], [-7.32, 4.48, 45.42], [-4.79, 8.49, 45.32], [-6.18, 6.47, 44.24], [-1.89, 4.41, 44.21], [-4.19, 5.18, 43.12], [0.23, 3.51, 43.07], [2.34, 4.81, 42.59], [-7.66, 4.55, 41.63], [-3.46, 6.08, 41.38], [-0.04, 2.37, 41.34], [-4.23, 8.1, 41.09], [-5.83, 3.63, 40.13], [-3.73, 4.93, 39.65], [0.7, 3.27, 39.59], [-3.71, 10.33, 38.51], [-5.71, 6.18, 38.49], [-7.09, 4.17, 37.4], [-4.55, 8.16, 37.34], [0.02, 2.08, 36.86], [-3.94, 4.68, 35.9], [-5.95, 3.91, 35.66], [-5.47, 8.89, 35.61], [0.9, 3.92, 35.36], [-3.05, 6.53, 34.4], [-6.87, 4.64, 33.93], [-4.33, 8.63, 33.86], [-5.71, 6.62, 32.78], [-1.42, 4.57, 32.76], [-3.69, 5.28, 31.57], [0.49, 3.14, 31.58], [1.57, 5.27, 31.23], [-7.32, 4.26, 29.8], [-2.83, 6.36, 30.01], [0.44, 2.13, 29.73], [-3.77, 8.32, 29.79], [-5.16, 4.21, 28.13], [-2.81, 5.2, 28.25], [-6.8, 7.3, 28.3], [-4.2, 8.49, 27.3], [-2.03, 4.08, 49.06], [-1.03, 6.24, 49.0], [-2.87, 1.82, 48.86], [-0.48, 1.7, 48.07], [1.92, 6.69, 47.28], [-0.09, 5.87, 47.16], [-3.78, 2.5, 47.09], [-1.59, 10.09, 46.87], [2.78, 8.47, 45.71], [-1.02, 6.58, 45.42], [-2.69, 2.2, 45.32], [0.11, 8.57, 44.24], [-3.98, 10.7, 44.21], [2.1, 7.28, 43.12], [-1.86, 9.8, 43.07], [-3.95, 2.71, 42.59], [-1.37, 6.64, 41.63], [2.83, 8.18, 41.38], [-2.13, 8.66, 41.34], [-2.13, 1.8, 41.09], [0.46, 5.73, 40.13], [2.56, 7.03, 39.65], [-1.4, 9.56, 39.59], [-1.61, 4.04, 38.51], [0.59, 8.28, 38.49], [-0.8, 6.27, 37.4], [-2.45, 1.87, 37.34], [-2.08, 8.37, 36.86], [2.36, 6.78, 35.9], [0.34, 6.01, 35.66], [-3.37, 2.6, 35.61], [-1.19, 10.22, 35.36], [3.24, 8.63, 34.4], [-0.58, 6.74, 33.93], [-2.23, 2.34, 33.86], [0.58, 8.72, 32.78], [-3.52, 10.86, 32.76], [2.59, 7.46, 31.69], [-1.31, 10.13, 31.74], [-3.43, 2.89, 30.67], [-0.81, 7.05, 30.23], [3.13, 8.04, 29.73], [-1.72, 9.01, 30.05], [-1.66, 1.71, 29.17], [-0.28, 4.66, 27.74], [2.38, 6.55, 28.49], [-0.99, 9.99, 28.32], [0.29, 7.95, 27.62]], "relaxed_positions_A": [[-4.19, 4.2, 7.09], [-2.11, 6.29, 6.94], [-2.1, 6.29, 8.98], [-4.2, 6.29, 9.0], [-2.1, 4.19, 9.0], [-4.19, 4.19, 11.15], [-2.1, 6.29, 11.13], [-2.1, 6.29, 13.22], [-4.19, 6.29, 13.22], [-2.1, 4.19, 13.22], [-4.19, 4.19, 15.32], [-2.1, 6.29, 15.32], [-2.1, 6.29, 17.41], [-4.19, 6.29, 17.41], [-2.1, 4.19, 17.41], [-4.19, 4.19, 19.51], [-2.1, 6.29, 19.51], [-2.1, 6.29, 21.6], [-4.19, 6.3, 21.6], [-2.11, 4.2, 21.6], [-4.21, 4.2, 23.74], [-2.06, 6.29, 23.71], [-2.16, 6.28, 25.73], [-4.23, 6.38, 25.65], [-2.08, 4.18, 25.58], [-4.19, 8.39, 7.09], [-2.11, 10.48, 6.94], [-2.1, 10.49, 8.98], [-4.2, 10.48, 9.0], [-2.1, 8.39, 9.0], [-4.19, 8.39, 11.15], [-2.1, 10.49, 11.13], [-2.1, 10.49, 13.22], [-4.19, 10.49, 13.22], [-2.1, 8.39, 13.22], [-4.19, 8.39, 15.32], [-2.1, 10.49, 15.32], [-2.1, 10.49, 17.41], [-4.19, 10.49, 17.41], [-2.1, 8.39, 17.41], [-4.19, 8.39, 19.51], [-2.1, 10.49, 19.51], [-2.1, 10.49, 21.6], [-4.2, 10.48, 21.6], [-2.1, 8.39, 21.61], [-4.2, 8.39, 23.71], [-2.11, 10.56, 23.72], [-2.05, 10.48, 25.75], [-4.16, 10.44, 25.7], [-2.14, 8.37, 25.68], [-8.38, 4.2, 7.09], [-6.3, 6.29, 6.94], [-6.29, 6.29, 8.98], [-0.0, 2.09, 9.0], [-6.29, 4.19, 9.0], [-4.19, 12.58, 11.15], [-6.29, 6.29, 11.13], [-6.29, 6.29, 13.22], [0.0, 2.1, 13.22], [-6.29, 4.19, 13.22], [0.0, 0.0, 15.32], [-6.29, 6.29, 15.32], [-6.29, 6.29, 17.41], [0.0, 2.1, 17.41], [-6.29, 4.19, 17.41], [0.0, 0.0, 19.51], [-6.29, 6.29, 19.51], [-6.3, 6.29, 21.6], [-0.0, 2.11, 21.58], [-6.3, 4.19, 21.56], [-8.39, 4.2, 23.73], [-6.31, 6.2, 23.71], [-6.35, 6.3, 25.75], [-0.02, 2.08, 25.57], [-6.22, 4.21, 25.93], [0.01, 4.2, 7.09], [2.09, 6.29, 6.94], [2.1, 6.29, 8.98], [-0.0, 6.29, 9.0], [2.1, 4.19, 9.0], [0.0, 4.19, 11.15], [2.1, 6.29, 11.13], [2.1, 6.29, 13.22], [0.0, 6.29, 13.22], [2.1, 4.19, 13.22], [0.0, 4.19, 15.32], [2.1, 6.29, 15.32], [2.1, 6.29, 17.41], [0.0, 6.29, 17.41], [2.1, 4.19, 17.41], [0.0, 4.19, 19.51], [2.1, 6.29, 19.51], [2.09, 6.3, 21.6], [-0.0, 6.29, 21.57], [-6.29, 8.39, 21.62], [0.0, 4.21, 23.74], [2.05, 6.35, 23.71], [2.16, 6.31, 25.74], [-0.02, 6.27, 25.91], [-6.24, 8.42, 25.59], [0.01, 8.39, 7.09], [-2.11, 2.09, 6.94], [-2.1, 2.1, 8.98], [-0.0, 10.48, 9.0], [2.1, 8.39, 9.0], [0.0, 8.39, 11.15], [-2.1, 2.1, 11.13], [-2.1, 2.1, 13.22], [0.0, 10.49, 13.22], [2.1, 8.39, 13.22], [0.0, 8.39, 15.32], [-2.1, 2.1, 15.32], [-2.1, 2.1, 17.41], [0.0, 10.49, 17.41], [2.1, 8.39, 17.41], [0.0, 8.39, 19.51], [-2.1, 2.1, 19.51], [-2.1, 2.1, 21.59], [-0.0, 10.48, 21.6], [2.1, 8.39, 21.57], [-0.0, 8.39, 23.73], [-2.08, 2.06, 23.67], [-2.09, 2.1, 25.67], [-4.18, 2.11, 25.55], [2.05, 8.4, 25.66], [-4.11, 10.39, 49.07], [-7.31, 4.16, 49.01], [-4.95, 8.14, 48.87], [-2.56, 8.01, 48.08], [-4.36, 4.61, 47.3], [-6.37, 3.79, 47.17], [-5.87, 8.81, 47.1], [0.52, 3.81, 46.88], [-3.5, 6.4, 45.72], [-7.3, 4.5, 45.43], [-4.77, 8.52, 45.33], [-6.16, 6.49, 44.25], [-1.87, 4.43, 44.22], [-4.18, 5.2, 43.14], [0.25, 3.53, 43.08], [2.35, 4.83, 42.61], [-7.64, 4.57, 41.64], [-3.44, 6.1, 41.39], [-0.02, 2.39, 41.35], [-4.21, 8.12, 41.1], [-5.82, 3.65, 40.14], [-3.71, 4.95, 39.66], [0.71, 3.29, 39.6], [-3.69, 10.35, 38.52], [-5.69, 6.2, 38.5], [-7.07, 4.19, 37.41], [-4.53, 8.18, 37.35], [0.03, 2.1, 36.87], [-3.92, 4.7, 35.91], [-5.94, 3.93, 35.67], [-5.45, 8.91, 35.62], [0.92, 3.94, 35.37], [-3.03, 6.55, 34.41], [-6.85, 4.67, 33.94], [-4.32, 8.65, 33.87], [-5.69, 6.64, 32.79], [-1.4, 4.59, 32.77], [-3.7, 5.27, 31.6], [0.51, 3.15, 31.59], [1.7, 5.23, 31.19], [-7.31, 4.27, 29.78], [-2.84, 6.35, 30.04], [0.45, 2.14, 29.74], [-3.78, 8.32, 29.82], [-5.06, 4.13, 28.1], [-2.8, 5.2, 28.27], [-6.84, 7.34, 28.29], [-4.18, 8.46, 27.31], [-2.02, 4.1, 49.07], [-1.02, 6.26, 49.01], [-2.85, 1.85, 48.87], [-0.47, 1.72, 48.08], [1.93, 6.71, 47.3], [-0.07, 5.89, 47.17], [-3.77, 2.52, 47.1], [-1.57, 10.11, 46.88], [2.79, 8.49, 45.72], [-1.01, 6.6, 45.43], [-2.67, 2.22, 45.33], [0.13, 8.59, 44.25], [-3.97, 10.72, 44.22], [2.11, 7.3, 43.14], [-1.85, 9.82, 43.08], [-3.94, 2.74, 42.61], [-1.35, 6.66, 41.64], [2.85, 8.2, 41.39], [-2.12, 8.68, 41.35], [-2.11, 1.82, 41.1], [0.48, 5.75, 40.14], [2.58, 7.05, 39.66], [-1.39, 9.58, 39.6], [-1.59, 4.06, 38.52], [0.6, 8.3, 38.5], [-0.78, 6.29, 37.41], [-2.44, 1.89, 37.35], [-2.06, 8.39, 36.87], [2.37, 6.8, 35.91], [0.36, 6.03, 35.67], [-3.36, 2.62, 35.62], [-1.18, 10.24, 35.37], [3.26, 8.65, 34.41], [-0.56, 6.76, 33.94], [-2.22, 2.36, 33.87], [0.6, 8.74, 32.79], [-3.5, 10.88, 32.77], [2.6, 7.46, 31.71], [-1.31, 10.14, 31.76], [-3.34, 2.84, 30.82], [-0.82, 7.04, 30.3], [3.13, 8.04, 29.75], [-1.72, 9.01, 30.07], [-1.66, 1.72, 29.22], [-0.31, 4.69, 27.78], [2.35, 6.55, 28.5], [-1.0, 9.94, 28.32], [0.35, 7.98, 27.64]], "largest_force_eV_per_A": 0.062}, "notes_on_the_results": {"warnings": ["Ag₂SiS₃'s bare levels, and so the dipole, are those of its partly filled plane, and may be far from a real surface's. So may the line-up, where the crystals hardly bond.", "The joined cell has rearranged, moving an atom of Ag in Ag₂SiS₃ by 2.4 Å, and another search could end elsewhere."]}, "run_times": ["structure search with the learned potential PET-MAD and D3 (221 atoms): 930 s on 16 vCPUs (AMD EPYC).", "r²SCAN+rVV10 potentials and edges of a bulk crystal in our DFT code, 2 runs (5 to 24 atoms): 5 to 13 s each on 16 vCPUs (AMD EPYC).", "HSE06 band edges of a bulk crystal in our DFT code (5 atoms): 5 s on 16 vCPUs (AMD EPYC).", "HSE06 band edges of a bulk crystal in our DFT code (24 atoms): 30 s on 60 vCPUs (AMD EPYC).", "r²SCAN+rVV10 relaxation of a slab in our DFT code, 7 runs (96 to 221 atoms): 53 to 1,877 s each on 16 vCPUs (AMD EPYC, Intel Xeon).", "r²SCAN+rVV10 single point of a slab in our DFT code, 7 runs (96 to 221 atoms): 27 to 395 s each on 16 vCPUs (AMD EPYC, Intel Xeon)."]}